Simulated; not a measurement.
{"series": "Adsorption of the hydrides of group 15 on TiN(111), with a full layer of O in the places of the next N, and H on one O in three", "what_changes": "the element", "about": "These values are gathered from the members' own records, and the series may have further members that aren't given here. A pair of members is compared in the methods that have both. The methods disagree on it if two put it in opposite orders, each by more than any stated margin, and it's otherwise too close to tell if one is within that margin. Signs are counted likewise. A percentage is null where the mean size is within the margin. Agreement between methods doesn't show that they're right.", "quantities": [{"quantity": "adsorption energy, in eV", "methods_and_checks": ["Plane-wave PAW DFT, with one adsorbate in a periodic slab's cell. A learned potential proposed the poses, r²SCAN+rVV10 relaxed the best, and the other functionals took its lowest structure, which they relaxed again on metals and left as it was elsewhere, so another form may be lower in them. Each value is for the lowest structure found in which the adsorbate stays whole, counted from the clean slab and the free adsorbate, and is negative for binding. A member that reacted in every start, or in effect in its lowest structure, is missing. Reactions weren't searched for and no barrier was calculated, so a member with no remark on a lower product may be only metastable too. Members can also differ in their cell, as each one's coverage shows, and unlike surfaces in their slab's thickness and in how fully they're ended."], "members": [{"member": "NH3", "note": "1.1 per nm²; hydrogen-bonded; its class is unchecked against measurements", "r²SCAN+rVV10": -0.71, "rev-vdW-DF2": -0.69, "vdW-DF2": -0.58}, {"member": "PH3", "note": "1.1 per nm²; no bond to the surface; its class is unchecked against measurements", "r²SCAN+rVV10": -0.36, "rev-vdW-DF2": -0.34, "vdW-DF2": -0.33}, {"member": "AsH3", "note": "1.1 per nm²; no bond to the surface; its class is unchecked against measurements", "r²SCAN+rVV10": -0.34, "rev-vdW-DF2": -0.31, "vdW-DF2": -0.31}], "agreement": {"margin": 0.05, "all methods": {"on_each_member's_sign": {"agree": 3, "disagree": 0}, "on_each_pair's_order": {"agree": 2, "disagree": 0, "too_close_to_tell": 1}}, "rev-vdW-DF2 against r²SCAN+rVV10": {"on_each_member's_sign": {"agree": 3, "disagree": 0}, "on_each_pair's_order": {"agree": 2, "disagree": 0, "too_close_to_tell": 1}, "mean_difference": 0.0233, "mean_absolute_difference_as_percent_of_the_mean_size": 5.0, "mean_absolute_difference_in_changes_between_members_as_percent_of_their_mean_size": 2.7}, "vdW-DF2 against r²SCAN+rVV10": {"on_each_member's_sign": {"agree": 3, "disagree": 0}, "on_each_pair's_order": {"agree": 2, "disagree": 0, "too_close_to_tell": 1}, "mean_difference": 0.0633, "mean_absolute_difference_as_percent_of_the_mean_size": 13.5, "mean_absolute_difference_in_changes_between_members_as_percent_of_their_mean_size": 27.0}}}]}